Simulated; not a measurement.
{"property": "local vibrational modes of a defect", "host": "wurtzite AlN", "formula": "AlN", "defect": "Ge on a site of Al paired with Si on a site of Al", "symbol": "Ge_Al–Si_Al", "charge": "0", "space_group_of_the_host": "P6_3mc", "series": ["Local modes of Si on a site of Al paired with another defect, in wurtzite AlN", "Local modes of Ge_Al–Si_Al in wurtzite AlN, by charge", "Local modes of Ge_Al–Si_Al(0) across hosts"], "method": "Every value is calculated by DFT, and not measured, in the plane-wave PAW program VASP 6.6.1, and is in the meta-GGA r²SCAN unless it's under another method's name. The cell has 72 sites, on the lattice of r²SCAN in our DFT code, with one mean-value k-point, a cutoff of 500 eV and the PAW files Al, Ge_d, N_GW_new and Si. Each run began with a rough one in PBEsol. The form and spin that it starts from were the lowest at this charge in HSE06, in a search of many sites, shapes and spins in our DFT code, on an earlier build, in which this charge is stable for some Fermi levels. That leaves out states whose carrier spreads into the host's bands. Such a search misses a lower form in about 4% of cases. r²SCAN relaxed that start, and moved the light atom (Si#1) by ±0.02 Å along three axes. The other force constants began as the perfect supercell's in r²SCAN, with guessed springs for new bonds. Those that a local mode needs were then calculated, by further moves along it, until at least 95% of it lay along calculated moves. That analysis is by our own code. To compare methods, the screened hybrid HSE06 and the GGAs PBEsol and RPBE were each set to relax the defect in that cell, and to move it there along the highest of those modes, up to three (only the highest of a degenerate set), allowing for a small change in their shape. All keep that one lattice. Each method's own would change its values. There is no dispersion term, spin–orbit coupling, temperature or zero-point expansion of the lattice.", "lab_check": "For modes of heavier atoms, r²SCAN passed a check against 45 measured lines in semiconductors, with none in an oxide. It found no mode for one. Its harmonic values of the rest were 2.0% off on average and 9% at worst, and its changes between defects in one host were 8% off, with the right sign in 269 of the 270 that were over 3%. HSE06 was about 2% off, and PBEsol and RPBE 3 to 4% too low. Over both H and heavier atoms, 45 isotope shifts were 4.6% off. Most of the measured lines were read in abstracts, reviews and tables, and no mode in a gap of the host's bands was among them.", "known_error": "In 95 defects in oxides, nitrides and other crystals with wide gaps, a cell of about twice this size changed local modes by 0.5% on average and 2.6% at most, but for one that relaxed otherwise. A 2×2×2 k-mesh changed those of about 120 defects by 0.2% on average and 3% at most. Harder PAW files at 950 eV changed 115 defects' modes by 0.5% on average and 7% at most. Moving every atom changed three defects' by at most 0.2%. A mode near a band's edge can count as local in one cell and not in another, and one can be missed if it's weakly localised, above all in a gap, or if it lies mostly on a displaced neighbour. Under 1,000 cm⁻¹ HSE06's values, which come from its forces, are now and then rough. ", "definitions": "A local mode here lies outside the perfect crystal's phonon bands (over 1% above their top, or in a gap and 2.5% clear of them), and has at least 30% of its kinetic energy on the light atoms and their neighbours. The defect's other atoms may have modes of their own, which are given apart, and only where they were calculated and lie over 2% above the bands. The point group is that of the atoms within about 3 Å of the defect, to 0.05 Å. Modes that it makes degenerate are given as one, at their mean, since the cell's shape and its k-points can split them, and can lower the point group too. Wavenumbers are harmonic unless they're called anharmonic, and are for each element's commonest isotope. Whether a mode shows in infrared absorption or Raman scattering isn't calculated. A light atom's force constants and own wavenumbers are with every other atom held, along its three principal axes, and aren't lines of a spectrum. Its quartiles are those of the wavenumbers among which its kinetic energy along that axis is shared once all atoms move. Inside the host's bands these are rough, since they rest mostly on the perfect crystal's force constants, and are no sharp lines. A small v is a vacancy.", "structure_in_r²SCAN": {"shape": "One Ge lies on a 4-fold site of Al, with 3 N at 1.99 to 2.01 Å. One Si lies on a 4-fold site of Al, with 4 N at 1.71 to 1.79 Å. Those two atoms are 3.27 Å apart. Of the host's other atoms, these have drawn together: Al–N from 3.08 to 2.02 Å.", "point_group": "Cs", "atoms_Å": {"Si#1": "0.000 0.000 0.000", "N#2": "0.012 -1.703 0.082", "N#3": "-0.004 0.154 1.764", "N#4": "-1.439 0.788 -0.717", "N#5": "1.436 0.792 -0.719", "Ge#6": "-0.021 -1.937 -2.631"}, "largest_force_left_eV/Å": 0.007}, "electrons_in_r²SCAN": {"net_spin_μB": 0, "least_gap_within_one_spin_at_the_k_point_eV": 2.83, "energies_of_other_net_spins_above_it_unrelaxed_eV": {"2 μB": 2.37}}, "top_of_the_host's_phonon_bands_in_r²SCAN": "898 cm⁻¹, from the force constants of a perfect cell of 160 sites. Those lack the long-range field of the longest longitudinal optical waves, which may lie higher, or in a gap. Without that field a gap among the optical bands can also close, and a mode in it then isn't listed.", "local_modes": [{"r²SCAN_wavenumber_cm⁻¹": 967, "degeneracy": 1, "lies": "8% above the host's phonon bands", "motion": "It mainly stretches N#2–Si#1.", "shares_of_its_kinetic_energy": {"N#2": 0.66, "Si#1": 0.15, "N#3": 0.08}, "moves_for_a_longest_of_1": {"Si#1": "0.00 0.33 -0.05", "N#2": "0.03 -1.00 -0.07", "N#3": "0.00 0.16 0.30"}, "changes_of_bonds_with_those_moves": {"Si#1–N#2": 1.32, "Si#1–N#3": 0.34, "Si#1–N#4": -0.15, "Si#1–N#5": -0.14}, "isotopes_in_r²SCAN": [{"change": "³⁰Si in place of ²⁸Si at Si#1", "wavenumber_cm⁻¹": 962, "shift_cm⁻¹": -4.5}, {"change": "¹⁵N in place of ¹⁴N at N#2", "wavenumber_cm⁻¹": 946, "shift_cm⁻¹": -21.1}], "by_method_cm⁻¹": {"r²SCAN": 967, "HSE06": 975, "PBEsol": 952, "RPBE": 957, "r²SCAN with harder PAW files at 950 eV": 974}, "methods'_range_as_%_of_their_mean": 2.4}], "light_atoms_in_r²SCAN": [{"atom": "Si#1", "neighbours_Å": {"N#2": 1.705, "N#3": 1.77, "N#4": 1.79, "N#5": 1.791}, "principal_axes": [{"axis": "0.01 -0.97 0.26", "force_constant_eV/Å²": 38.4, "own_wavenumber_cm⁻¹": 611, "quartiles_cm⁻¹": [360, 530, 750]}, {"axis": "1.00 -0.01 -0.06", "force_constant_eV/Å²": 29.5, "own_wavenumber_cm⁻¹": 535, "quartiles_cm⁻¹": [340, 450, 690]}, {"axis": "0.06 0.26 0.96", "force_constant_eV/Å²": 28.8, "own_wavenumber_cm⁻¹": 529, "quartiles_cm⁻¹": [300, 430, 670]}]}], "bonds_by_method_Å": {"mean from Si#1 to N#2 and N#3": {"r²SCAN": 1.738, "HSE06": 1.736, "PBEsol": 1.742, "RPBE": 1.743, "r²SCAN with harder PAW files at 950 eV": 1.739}}, "host_crystal": {"primitive_cell_Å": ["3.1071 0.0000 0.0000", "-1.5536 2.6908 0.0000", "0.0000 0.0000 4.9789"], "supercell_matrices": {"72 sites": [[-3, -1, -1], [3, 1, -1], [0, -3, 1]]}}, "run_times": ["r²SCAN relaxation, force constants and local modes, in VASP, in the small cell (72 atoms): 1,363 s on 16 vCPUs (Intel Xeon).", "HSE06 relaxation and displacements, in VASP, in the small cell (72 atoms): 410 s on 16 vCPUs (Intel Xeon).", "PBEsol relaxation and displacements, in VASP, in the small cell (72 atoms): 154 s on 16 vCPUs (AMD EPYC).", "RPBE relaxation and displacements, in VASP, in the small cell (72 atoms): 176 s on 16 vCPUs (AMD EPYC).", "r²SCAN relaxation and displacements, in VASP, in the small cell, with harder PAW files at 950 eV (72 atoms): 1,131 s on 16 vCPUs (AMD EPYC).", "r²SCAN single point at another spin, in VASP, in the small cell (72 atoms): 64 s on 16 vCPUs (Intel Xeon)."]}